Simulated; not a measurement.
{"formula": "La2InSbO7", "space_group": "Imma", "property": "Bader charges", "method": {"name": "r²SCAN, with Bader's analysis of the density", "program": "our DFT code", "known_error": "In our tests on over 100 crystals, our DFT code's and VASP's mean charges of an element differed by 0.01 e in the median, and by about 0.3 e at most, in perchlorates, where our DFT code's match a calculation with all the electrons."}, "notes": ["A Bader charge is not an oxidation state: in a salt it's usually smaller, and in an alloy it also counts how the atoms share the space.", "Our own script averages the atoms' charges, and gives any maximum of the density on a bond between two like atoms of a non-metal or metalloid to those atoms.", "The values leave out spin–orbit coupling.", "The remaining notes are on the crystal's structure and ground state.", "The gap in r²SCAN is typically 20 to 30% too narrow, by our tests."], "structure": {"cell": {"a": 7.546, "b": 7.673, "c": 10.758}, "sites": [["La", "4a", 0, 0, 0], ["La", "4c", 0.25, 0.25, 0.25], ["In", "4d", 0.25, 0.25, 0.75], ["Sb", "4b", 0, 0, 0.5], ["O", "4e", 0, 0.25, 0.1271], ["O", "4e", 0, 0.25, 0.4366], ["O", "4e", 0, 0.25, 0.8459], ["O", "16j", 0.1932, 0.0311, 0.6232]], "relaxed_in": "r²SCAN", "starting_structure": "a guess, made by putting other elements into another crystal's structure, and relaxing or resizing it with learned potentials"}, "values": {"mean_charges_e": {"La": 2.17, "In": 1.99, "Sb": 3.04, "O": -1.34}, "mean_basin_volumes_Å3": {"La": 18.2, "In": 12.0, "Sb": 9.3, "O": 14.0}}, "ground_state": {"method": "r²SCAN", "program": "our DFT code", "energy_above_hull_meV_per_atom": 0, "magnetic_order": "none"}, "run_times": {"this_property": ["Our DFT code, r²SCAN single point with Bader charges (22 atoms, 5×5×5 k-mesh): 46 s on 4 vCPUs (AMD EPYC)."]}}